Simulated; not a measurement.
{"formula": "Ti5AlTe2", "space_group": "I4/mcm", "property": "orbital make-up of the electronic states", "method": {"name": "r²SCAN, with Löwdin's projections of the states", "program": "our DFT code", "known_error": "In our tests on 61 crystals, our DFT code and VASP agreed within 0.05 eV on a centre and 1 point on a share nine times in ten, but another choice of orbitals often changes a share by 10 to 60% of itself, and typically moves a centre by 0.1 eV, or by 0.3 for an early metal's d and 0.7 for a metal's p."}, "notes": ["Our DFT code projects the states on free atoms' orbitals, made orthogonal by Löwdin's method, and our own script averages over energy, so counts and shares are approximate.", "A shell's centre is the mean energy of the middle 80% of its filled states, over all its element's atoms, and its marks are the means around their 10% and 90% points. Its count includes its share of the bonds, so a formally empty shell has one too.", "Energies are from the Fermi level, and states are counted down to −17 eV. A shell may have gaps between its marks, so its centre is a mean and needn't be a level. Weight in a distant band can pull a mark far out, and the centre too.", "Densities of states are of both spins, and are converged to about 5%, except beside narrow peaks and in dips. Those at the Fermi level are averaged over about 0.1 eV, so beside a steep edge they take in its tail.", "The rest of the states lies in shells that aren't named, such as most elements' outer s, or in no orbital, as between the atoms. Most metals' empty p shells aren't projected on, so their neighbours' counts and shares take in part of that weight.", "These states are calculated without spin–orbit coupling, which would split Te 5p."], "caution": "The crystal's structure or ground state is in some doubt; see the notes after the results.", "structure": {"cell": {"a": 10.401, "c": 5.234}, "sites": [["Ti", "4b", 0, 0.5, 0.25], ["Ti", "16k", 0.0743, 0.2178, 0], ["Al", "4a", 0, 0, 0.25], ["Te", "8h", 0.1638, 0.6638, 0]], "relaxed_in": "r²SCAN", "starting_structure": "a guess, made by putting other elements into another crystal's structure, and relaxing or resizing it with learned potentials"}, "values": {"filled_shells": {"Ti 3d": {"electrons_per_atom": 3.1, "centre_eV": -1.49, "lower_mark_eV": -5.0, "upper_mark_eV": -0.3}, "Al 3p": {"electrons_per_atom": 2.6, "centre_eV": -2.71, "lower_mark_eV": -6.2, "upper_mark_eV": -1.1}, "Te 5s": {"electrons_per_atom": 1.6, "centre_eV": -13.26, "lower_mark_eV": -13.8, "upper_mark_eV": -11.3}, "Te 5p": {"electrons_per_atom": 4.3, "centre_eV": -5.17, "lower_mark_eV": -6.7, "upper_mark_eV": -3.6}}, "states_at_the_fermi_level_per_eV_per_atom": 0.86, "mean_states_per_eV_per_atom_in_ranges_from_the_fermi_level": {"−1.5 to 0 eV": 1.02, "−0.3 to 0 eV": 0.83, "0 to 0.3 eV": 0.89, "0 to 1.5 eV": 0.94}, "shares_at_the_fermi_level_percent": {"Ti 3d": 88, "Te 5p": 2, "Al 3p": 2, "the rest": 8}, "states_at_the_fermi_level_per_eV_per_atom_of_its_element": {"Ti 3d": 1.22, "Al 3p": 0.14, "Te 5s": 0.008, "Te 5p": 0.07}}, "ground_state": {"method": "r²SCAN", "program": "our DFT code", "energy_above_hull_meV_per_atom": 30, "magnetic_order": "ferromagnetic", "kind_of_order_is_decided_in_this_method": false}, "notes_on_the_results": {"notes": ["Within 1.5 eV of the Fermi level the density of states, per eV and atom and averaged over about 0.1 eV, is highest (1.56) at −0.95 eV. It stays above half of that from −1.43 to −0.48 eV. Within 1.5 eV of the Fermi level it is lowest (0.59) at +0.45 eV.", "The remaining notes are on the crystal's structure and ground state.", "The magnetic order is undecided, since the lowest states are too close to rank with confidence. DFT often gives a metal weak moments that the real one lacks, so this one's may not be real."]}, "run_times": {"this_property": ["Our DFT code, r²SCAN single point with density of states (16 atoms, 8×8×8 k-mesh, 14×14×14 k-mesh for the density of states, spin-polarised): 1.9 min on 16 vCPUs (AMD EPYC)."]}}